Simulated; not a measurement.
{"property": "segregation of a dopant, solute or vacancy to a planar fault", "host": "SiC", "host_structure": "4H", "fault": "double Shockley stacking fault (6,2) on (0 0 0 1)", "guest": "S on a site of C, neutral", "series": ["Guests on sites of C at the double Shockley stacking fault (6,2) on (0 0 0 1) in 4H-SiC"], "definition": "A segregation energy is that of the cell with the guest at a site, less that with it at the reference, 13.5 Å from the fault's middle. A negative one means that the fault binds the guest. The fault's numbers are Zhdanov's, counted towards the Si face. The record is for this charge alone, which needn't be the stable one. The perfect crystal has two unlike sites, and the reference is the lower, which is hexagonal. Far from the fault the cubic one lies 0.034 eV higher in r²SCAN, and that much of such a site's energy isn't the fault's doing.", "method": "r²SCAN in VASP 6.6.1, with plane waves and PAW, in a fixed periodic cell of 288 sites, in which the faults lie 30 Å apart and the guest 10.7 Å from its images. The learned potential PET-MAD, which knows no charge, relaxed 24 starts, with the guest or its neighbours pushed off each site. r²SCAN relaxed every atom, from each ideal site, and from six pushes of the guest or a neighbour, shaken and without symmetry. It took the PAW files C, Si and S, and our own optimiser moved the atoms. Any Bader charges are critic2's, on VASP's grid, and any moments are within the PAW spheres. The plane waves had a cutoff of 500 eV, with Gaussian smearing of 0.01 eV, and energies are taken to zero width. The k-mesh was 2×2×1, shifted off Γ. Each final structure was run with and without spin, unless it had closed shells and a gap of over 0.4 eV, and the lower state kept. HSE06 and PBEsol repeated the main sites as single points on r²SCAN's structures, at 500 and 500 eV. The structures were scaled by 1.001 for PBEsol, which brings the pure host to that functional's own volume. HSE06 began from r²SCAN's spin, at the one k-point (¼, ¼, ¼) and with a coarser grid for the orbitals, and its energies add r²SCAN's change from those to its own mesh and grid. There is no spin–orbit coupling, and no vibration or temperature. Neighbours are listed out to 2.30 Å, or to 1.22 times the nearest one's distance if that is more. The clean fault's and the perfect crystal's values are from smaller cells, with their own meshes and cutoffs.", "known_errors": "No segregation energy has been checked against a measurement. Wider or longer cells moved ten guests' energies by 0.003 eV (3%) on average, and at most by 0.019. A search with about three times the starts, and harder shakes, changed one of 32 cases drawn at random by over 0.01 eV: an interstitial H, by 0.08. None of those guests had a lone pair. Any checks and tests that are quoted were made in another program, our DFT code, on like cells. On 33 cases in semiconductors, the two programs' segregation energies differed on average by 0.005 eV (2%) in r²SCAN and 0.004 (2%) in HSE06, and at most by 0.04 of 1.5 eV.", "doubts": ["Some of these results are doubtful; see the notes after them."], "agreement": "The methods agree on the sign. They span 0.315, or 31% of their mean size.", "sites": [{"height_ang": 0.94, "r2SCAN": {"without_the_guest": {"stacking": "cubic", "neighbours_ang": "3 Si at 1.883, 1 Si at 1.888"}, "neighbours_ang": "3 Si at 2.185, 1 Si at 2.189", "move_off_the_site_ang": 0.0, "bader_charge_e": -1.6, "gap_on_a_mesh_that_misses_the_band_edges_eV": 0.0}}, {"height_ang": -1.57, "r2SCAN": {"without_the_guest": {"stacking": "cubic", "neighbours_ang": "3 Si at 1.883, 1 Si at 1.888"}, "neighbours_ang": "4 Si at 2.187", "move_off_the_site_ang": 0.01, "bader_charge_e": -1.6, "gap_on_a_mesh_that_misses_the_band_edges_eV": 0.0}}, {"height_ang": 3.46, "r2SCAN": {"without_the_guest": {"stacking": "cubic", "neighbours_ang": "3 Si at 1.883, 1 Si at 1.888"}, "neighbours_ang": "3 Si at 2.184, 1 Si at 2.193", "move_off_the_site_ang": 0.0, "bader_charge_e": -1.6, "gap_on_a_mesh_that_misses_the_band_edges_eV": 0.0}}, {"height_ang": -4.09, "r2SCAN": {"without_the_guest": {"stacking": "cubic", "neighbours_ang": "4 Si at 1.884"}, "neighbours_ang": "1 Si at 2.185, 3 Si at 2.193", "move_off_the_site_ang": 0.01, "bader_charge_e": -1.6, "gap_on_a_mesh_that_misses_the_band_edges_eV": 0.0}}, {"height_ang": 13.53, "role": "the reference", "stands_at_eV": 0.0, "r2SCAN": {"without_the_guest": {"stacking": "hexagonal", "neighbours_ang": "3 Si at 1.882, 1 Si at 1.892"}, "neighbours_ang": "3 Si at 2.162, 1 Si at 2.480", "move_off_the_site_ang": 0.07, "bader_charge_e": -1.6, "gap_on_a_mesh_that_misses_the_band_edges_eV": 0.13}}, {"height_ang": -14.16, "r2SCAN": {"without_the_guest": {"stacking": "cubic", "neighbours_ang": "4 Si at 1.885"}, "neighbours_ang": "1 Si at 2.195, 2 Si at 2.204, 1 Si at 2.209", "move_off_the_site_ang": 0.01, "bader_charge_e": -1.6, "gap_on_a_mesh_that_misses_the_band_edges_eV": 0.0}}], "relaxation_volume_at_the_reference_from_the_cell's_pressure_r2SCAN_ang3": 11.1, "clean_fault_r2SCAN": {"energy_mJ_per_m2": -1.0, "expansion_along_the_normal_ang": -0.014, "volume_for_each_site_ang3": 10.31}, "perfect_crystal_r2SCAN": {"space_group": "P6_3mc (186)", "unstrained_cell_to_which_the_indices_refer": {"a_ang": 3.076, "b_ang": 3.076, "c_ang": 10.071, "alpha": 90.0, "beta": 90.0, "gamma": 120.0}, "bulk_modulus_at_fixed_shape_and_sites_GPa": 228, "unstrained_gap_on_its_own_denser_mesh_eV": 2.61}, "structures_r2SCAN": {"about": "The atoms are those nearest the guest, in Å from it, with z along the fault's normal.", "cell_ang": [[9.228, -5.328, 0.0], [0.0, 10.655, 0.0], [-1.538, 0.888, 30.199]], "at_a_height_of_0.94_ang": ["S 0.000 0.000 0.000", "Si 1.783 1.029 0.730", "Si -0.002 -2.061 0.727", "Si -1.786 1.029 0.727", "Si 0.000 -0.001 -2.189", "C 1.551 2.694 -0.007", "C 3.108 -0.004 -0.007", "C 1.555 -2.691 -0.006", "C -1.553 2.692 -0.006", "C 1.546 0.893 2.548", "C -1.560 -2.692 -0.005", "C -3.112 -0.005 -0.006", "C -0.007 -1.795 2.549", "C -1.559 0.892 2.548", "C -1.557 -0.899 -2.548", "C 1.560 -0.899 -2.548", "C 0.002 1.800 -2.548"], "at_the_reference": ["S 0.000 0.000 0.000", "Si 0.058 -0.033 -2.160", "Si 0.057 -2.050 0.684", "Si 1.804 0.977 0.684", "Si -2.024 1.170 0.830", "C -3.059 -0.078 -0.068", "C -1.461 2.690 -0.068", "C -1.461 0.844 2.561", "C 1.615 0.864 2.512", "C 0.059 -1.830 2.512", "C -1.493 -2.732 -0.032", "C 1.619 2.660 -0.032", "C -1.495 0.864 -2.594", "C 1.607 -2.725 -0.033", "C 3.164 -0.028 -0.033", "C 0.055 -1.828 -2.588", "C 1.611 0.867 -2.588"]}, "notes_on_the_results": {"doubts": ["At some sites the cell has almost no gap, so a level is partly filled, and the guest needn't have the cell's charge.", "The lowest form found isn't the same at every site, so a lower one may have been missed at some.", "The guest or a neighbour lies off its site at the reference, and some sites have another form or direction, which feels its images differently. In five such cases, our DFT code's r²SCAN energies in a cell with twice the sites differed by 0.01 to 0.04 eV (2 to 28%) at the main site, and by up to 0.09 eV at others."]}, "run_times": ["r²SCAN relaxation of the perfect crystal, in VASP (8 atoms): 614 s on 16 vCPUs (AMD EPYC).", "r²SCAN relaxation of a fault, with single points of it and of the perfect crystal, in VASP (24 atoms): 540 s on 32 vCPUs (AMD EPYC).", "a search of a guest's sites and forms on the learned potential PET-MAD (288 atoms): 231 s on 16 vCPUs (AMD EPYC).", "r²SCAN runs of the wide cell without a guest, in VASP, 2 runs (288 atoms): 1,237 to 5,371 s each on 32 vCPUs (AMD EPYC, Intel Xeon).", "r²SCAN relaxation and single point of a guest at one site, in VASP, 42 runs (288 atoms): 4,373 to 16,704 s each on 32 vCPUs (AMD EPYC, Intel Xeon).", "HSE06 single points on r²SCAN's structures, in VASP, 3 runs (288 atoms): 2,503 to 3,151 s each on 32 vCPUs (AMD EPYC, Intel Xeon).", "PBEsol search for the perfect crystal's volume, in VASP (8 atoms): 41 s on 16 vCPUs (AMD EPYC).", "PBEsol single points on r²SCAN's structures, in VASP, 3 runs (288 atoms): 1,525 to 6,038 s each on 32 vCPUs (AMD EPYC, Intel Xeon)."]}